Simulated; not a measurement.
{"series": "Selective deposition: Ru(EtCp)₂ [bis(ethylcyclopentadienyl)ruthenium] on a layer of SiMe₂(tBu)(NMe₂) [(tert-butyl)(dimethylamino)dimethylsilane] on each surface", "what_changes": "the surface", "about": "These values are gathered from the members' own records, and the series may have further members that aren't given here. A pair of members is compared in the methods that have both. The methods disagree on it if two put it in opposite orders, each by more than any stated margin, and it's otherwise too close to tell if one is within that margin. Signs are counted likewise. A percentage is null where the mean size is within the margin. Agreement between methods doesn't show that they're right.", "quantities": [{"quantity": "the whole precursor's adsorption energy on the full layer, in eV", "methods_and_checks": ["Plane-wave PAW DFT on slabs in the DFT code. Learned potentials proposed the structures, r²SCAN+rVV10 converged them, and any other method is a single point on those. Energies have no zero-point terms. Each member has the fastest of its searched reactions, by transition-state theory at 250 °C and 10 Pa, so the sort can change along the series. A product can fall back until its by-product leaves, or until a further step uses it up, which is assumed to take a second. An H atom that splits off an arriving molecule on a metal is assumed not to return. The layer is one packing in a small periodic cell, on an ideal slab, and a missing molecule repeats in every cell. A real layer has a range of gaps, and boundaries and dirt, and can spread aside to make room. A co-reactant can also change it, as by hydrolysing a silane's remaining ligands. So these numbers don't say whether a real film grows. No barrier in a layer has been checked against a measurement. Forty cases on layers were searched again, from another seed and with twice the effort. In r²SCAN+rVV10, 76 bound states moved by 0.06 eV on average (5% of the binding), and three were lower by 0.2 to 0.9 eV. 126 reactions' tops moved by 0.15 eV (13% of their mean distance from the gas's level): 12 were lower by 0.2 to 1.3 eV, and 14 higher by 0.2 to 1.0. So the fastest rate at 250 °C moved over a hundredfold on 17 of 75 faces. Both searches share their potentials and their rules for sites, and can miss the same path. These are calculated steps on ideal slabs, and no forecast of whether or where a film grows, even where the methods agree. A rule that we built on such steps called 22 of 50 published cases of selective deposition rightly (44%), where always saying “no selectivity” gets 25."], "members": [{"member": "amorphous SiO₂ with 4.1 OH per nm²", "r²SCAN+rVV10": -0.81, "rev-vdW-DF2": -0.77, "optB88-vdW": -1.13, "HSE06-D3(BJ)": -0.89, "ωB97M-V": -0.95}, {"member": "bare Ru(0001)", "r²SCAN+rVV10": -0.86, "rev-vdW-DF2": -0.75, "optB88-vdW": -1.06}, {"member": "methylated amorphous SiO₂ (a model of SiOCH), with 2.8 Si–CH₃ and 1.4 OH per nm²", "r²SCAN+rVV10": -0.81, "rev-vdW-DF2": -0.75, "optB88-vdW": -1.09, "HSE06-D3(BJ)": -0.92, "ωB97M-V": -0.93}], "agreement": {"margin": 0.1, "all methods": {"on_each_member's_sign": {"agree": 3, "disagree": 0}, "on_each_pair's_order": {"agree": 0, "disagree": 0, "too_close_to_tell": 3}}, "rev-vdW-DF2 against r²SCAN+rVV10": {"on_each_member's_sign": {"agree": 3, "disagree": 0}, "on_each_pair's_order": {"agree": 0, "disagree": 0, "too_close_to_tell": 3}, "mean_difference": 0.07, "mean_absolute_difference_as_percent_of_the_mean_size": 8.5, "mean_absolute_difference_in_changes_between_members_as_percent_of_their_mean_size": null}, "optB88-vdW against r²SCAN+rVV10": {"on_each_member's_sign": {"agree": 3, "disagree": 0}, "on_each_pair's_order": {"agree": 0, "disagree": 0, "too_close_to_tell": 3}, "mean_difference": -0.267, "mean_absolute_difference_as_percent_of_the_mean_size": 32.3, "mean_absolute_difference_in_changes_between_members_as_percent_of_their_mean_size": null}, "HSE06-D3(BJ) against r²SCAN+rVV10": {"on_each_member's_sign": {"agree": 2, "disagree": 0}, "on_each_pair's_order": {"agree": 0, "disagree": 0, "too_close_to_tell": 1}, "mean_difference": -0.095, "mean_absolute_difference_as_percent_of_the_mean_size": 11.7, "mean_absolute_difference_in_changes_between_members_as_percent_of_their_mean_size": null}, "ωB97M-V against r²SCAN+rVV10": {"on_each_member's_sign": {"agree": 2, "disagree": 0}, "on_each_pair's_order": {"agree": 0, "disagree": 0, "too_close_to_tell": 1}, "mean_difference": -0.13, "mean_absolute_difference_as_percent_of_the_mean_size": 16.0, "mean_absolute_difference_in_changes_between_members_as_percent_of_their_mean_size": null}}}, {"quantity": "the energy of the fastest reaction's top on the full layer, from the reactants, in eV", "methods_and_checks": ["Plane-wave PAW DFT on slabs in the DFT code. Learned potentials proposed the structures, r²SCAN+rVV10 converged them, and any other method is a single point on those. Energies have no zero-point terms. Each member has the fastest of its searched reactions, by transition-state theory at 250 °C and 10 Pa, so the sort can change along the series. A product can fall back until its by-product leaves, or until a further step uses it up, which is assumed to take a second. An H atom that splits off an arriving molecule on a metal is assumed not to return. The layer is one packing in a small periodic cell, on an ideal slab, and a missing molecule repeats in every cell. A real layer has a range of gaps, and boundaries and dirt, and can spread aside to make room. A co-reactant can also change it, as by hydrolysing a silane's remaining ligands. So these numbers don't say whether a real film grows. No barrier in a layer has been checked against a measurement. Forty cases on layers were searched again, from another seed and with twice the effort. In r²SCAN+rVV10, 76 bound states moved by 0.06 eV on average (5% of the binding), and three were lower by 0.2 to 0.9 eV. 126 reactions' tops moved by 0.15 eV (13% of their mean distance from the gas's level): 12 were lower by 0.2 to 1.3 eV, and 14 higher by 0.2 to 1.0. So the fastest rate at 250 °C moved over a hundredfold on 17 of 75 faces. Both searches share their potentials and their rules for sites, and can miss the same path. These are calculated steps on ideal slabs, and no forecast of whether or where a film grows, even where the methods agree. A rule that we built on such steps called 22 of 50 published cases of selective deposition rightly (44%), where always saying “no selectivity” gets 25."], "members": [{"member": "amorphous SiO₂ with 4.1 OH per nm²", "note": "O–H* + Ru(EtCp)₂ → O–Ru(EtCp)* + EtCpH.", "r²SCAN+rVV10": 1.53, "rev-vdW-DF2": 1.64, "optB88-vdW": 1.1, "HSE06-D3(BJ)": 1.8, "ωB97M-V": 1.54}, {"member": "bare Ru(0001)", "note": "Ru(EtCp)₂ → C₁₄H₁₇Ru* + H*, by C–H scission. Somewhere on its path inhibitors have moved across the face, with no barrier calculated for that.", "r²SCAN+rVV10": 1.1, "rev-vdW-DF2": 1.49, "optB88-vdW": 1.18}, {"member": "methylated amorphous SiO₂ (a model of SiOCH), with 2.8 Si–CH₃ and 1.4 OH per nm²", "note": "O–H* + Ru(EtCp)₂ → O–Ru(EtCp)* + EtCpH.", "r²SCAN+rVV10": 1.81, "rev-vdW-DF2": 1.85, "optB88-vdW": 1.35, "HSE06-D3(BJ)": 1.89, "ωB97M-V": 1.98}], "agreement": {"margin": 0.1, "all methods": {"on_each_member's_sign": {"agree": 3, "disagree": 0}, "on_each_pair's_order": {"agree": 1, "disagree": 0, "too_close_to_tell": 2}}, "rev-vdW-DF2 against r²SCAN+rVV10": {"on_each_member's_sign": {"agree": 3, "disagree": 0}, "on_each_pair's_order": {"agree": 3, "disagree": 0}, "mean_difference": 0.18, "mean_absolute_difference_as_percent_of_the_mean_size": 12.2, "mean_absolute_difference_in_changes_between_members_as_percent_of_their_mean_size": 49.3}, "optB88-vdW against r²SCAN+rVV10": {"on_each_member's_sign": {"agree": 3, "disagree": 0}, "on_each_pair's_order": {"agree": 2, "disagree": 0, "too_close_to_tell": 1}, "mean_difference": -0.27, "mean_absolute_difference_as_percent_of_the_mean_size": 21.8, "mean_absolute_difference_in_changes_between_members_as_percent_of_their_mean_size": 76.1}, "HSE06-D3(BJ) against r²SCAN+rVV10": {"on_each_member's_sign": {"agree": 2, "disagree": 0}, "on_each_pair's_order": {"agree": 0, "disagree": 0, "too_close_to_tell": 1}, "mean_difference": 0.175, "mean_absolute_difference_as_percent_of_the_mean_size": 10.5, "mean_absolute_difference_in_changes_between_members_as_percent_of_their_mean_size": 67.9}, "ωB97M-V against r²SCAN+rVV10": {"on_each_member's_sign": {"agree": 2, "disagree": 0}, "on_each_pair's_order": {"agree": 1, "disagree": 0}, "mean_difference": 0.09, "mean_absolute_difference_as_percent_of_the_mean_size": 5.4, "mean_absolute_difference_in_changes_between_members_as_percent_of_their_mean_size": 57.1}}}, {"quantity": "the whole precursor's adsorption energy on the layer with one molecule missing, in eV", "methods_and_checks": ["Plane-wave PAW DFT on slabs in the DFT code. Learned potentials proposed the structures, r²SCAN+rVV10 converged them, and any other method is a single point on those. Energies have no zero-point terms. Each member has the fastest of its searched reactions, by transition-state theory at 250 °C and 10 Pa, so the sort can change along the series. A product can fall back until its by-product leaves, or until a further step uses it up, which is assumed to take a second. An H atom that splits off an arriving molecule on a metal is assumed not to return. The layer is one packing in a small periodic cell, on an ideal slab, and a missing molecule repeats in every cell. A real layer has a range of gaps, and boundaries and dirt, and can spread aside to make room. A co-reactant can also change it, as by hydrolysing a silane's remaining ligands. So these numbers don't say whether a real film grows. No barrier in a layer has been checked against a measurement. Forty cases on layers were searched again, from another seed and with twice the effort. In r²SCAN+rVV10, 76 bound states moved by 0.06 eV on average (5% of the binding), and three were lower by 0.2 to 0.9 eV. 126 reactions' tops moved by 0.15 eV (13% of their mean distance from the gas's level): 12 were lower by 0.2 to 1.3 eV, and 14 higher by 0.2 to 1.0. So the fastest rate at 250 °C moved over a hundredfold on 17 of 75 faces. Both searches share their potentials and their rules for sites, and can miss the same path. These are calculated steps on ideal slabs, and no forecast of whether or where a film grows, even where the methods agree. A rule that we built on such steps called 22 of 50 published cases of selective deposition rightly (44%), where always saying “no selectivity” gets 25."], "members": [{"member": "amorphous SiO₂ with 4.1 OH per nm²", "r²SCAN+rVV10": -0.9, "rev-vdW-DF2": -0.8, "optB88-vdW": -1.25, "HSE06-D3(BJ)": -0.98, "ωB97M-V": -1.06}, {"member": "bare Ru(0001)", "r²SCAN+rVV10": -1.77, "rev-vdW-DF2": -1.4, "optB88-vdW": -1.52}], "agreement": {"margin": 0.1, "all methods": {"on_each_member's_sign": {"agree": 2, "disagree": 0}, "on_each_pair's_order": {"agree": 1, "disagree": 0}}, "rev-vdW-DF2 against r²SCAN+rVV10": {"on_each_member's_sign": {"agree": 2, "disagree": 0}, "on_each_pair's_order": {"agree": 1, "disagree": 0}, "mean_difference": 0.235, "mean_absolute_difference_as_percent_of_the_mean_size": 17.6, "mean_absolute_difference_in_changes_between_members_as_percent_of_their_mean_size": 31.0}, "optB88-vdW against r²SCAN+rVV10": {"on_each_member's_sign": {"agree": 2, "disagree": 0}, "on_each_pair's_order": {"agree": 1, "disagree": 0}, "mean_difference": -0.05, "mean_absolute_difference_as_percent_of_the_mean_size": 22.5, "mean_absolute_difference_in_changes_between_members_as_percent_of_their_mean_size": 69.0}}}, {"quantity": "the energy of the fastest reaction's top on the layer with one molecule missing, from the reactants, in eV", "methods_and_checks": ["Plane-wave PAW DFT on slabs in the DFT code. Learned potentials proposed the structures, r²SCAN+rVV10 converged them, and any other method is a single point on those. Energies have no zero-point terms. Each member has the fastest of its searched reactions, by transition-state theory at 250 °C and 10 Pa, so the sort can change along the series. A product can fall back until its by-product leaves, or until a further step uses it up, which is assumed to take a second. An H atom that splits off an arriving molecule on a metal is assumed not to return. The layer is one packing in a small periodic cell, on an ideal slab, and a missing molecule repeats in every cell. A real layer has a range of gaps, and boundaries and dirt, and can spread aside to make room. A co-reactant can also change it, as by hydrolysing a silane's remaining ligands. So these numbers don't say whether a real film grows. No barrier in a layer has been checked against a measurement. Forty cases on layers were searched again, from another seed and with twice the effort. In r²SCAN+rVV10, 76 bound states moved by 0.06 eV on average (5% of the binding), and three were lower by 0.2 to 0.9 eV. 126 reactions' tops moved by 0.15 eV (13% of their mean distance from the gas's level): 12 were lower by 0.2 to 1.3 eV, and 14 higher by 0.2 to 1.0. So the fastest rate at 250 °C moved over a hundredfold on 17 of 75 faces. Both searches share their potentials and their rules for sites, and can miss the same path. These are calculated steps on ideal slabs, and no forecast of whether or where a film grows, even where the methods agree. A rule that we built on such steps called 22 of 50 published cases of selective deposition rightly (44%), where always saying “no selectivity” gets 25."], "members": [{"member": "amorphous SiO₂ with 4.1 OH per nm²", "note": "O–H* + Ru(EtCp)₂ → O–Ru(EtCp)* + EtCpH.", "r²SCAN+rVV10": 1.5, "rev-vdW-DF2": 1.55, "optB88-vdW": 1.08, "HSE06-D3(BJ)": 1.74, "ωB97M-V": 1.56}, {"member": "bare Ru(0001)", "note": "Ru(EtCp)₂ → C₁₄H₁₇Ru* + H*, by C–H scission. Somewhere on its path inhibitors have moved across the face, with no barrier calculated for that.", "r²SCAN+rVV10": -1.42, "rev-vdW-DF2": -1.02, "optB88-vdW": -1.14}], "agreement": {"margin": 0.1, "all methods": {"on_each_member's_sign": {"agree": 2, "disagree": 0}, "on_each_pair's_order": {"agree": 1, "disagree": 0}}, "rev-vdW-DF2 against r²SCAN+rVV10": {"on_each_member's_sign": {"agree": 2, "disagree": 0}, "on_each_pair's_order": {"agree": 1, "disagree": 0}, "mean_difference": 0.225, "mean_absolute_difference_as_percent_of_the_mean_size": 15.4, "mean_absolute_difference_in_changes_between_members_as_percent_of_their_mean_size": 12.0}, "optB88-vdW against r²SCAN+rVV10": {"on_each_member's_sign": {"agree": 2, "disagree": 0}, "on_each_pair's_order": {"agree": 1, "disagree": 0}, "mean_difference": -0.07, "mean_absolute_difference_as_percent_of_the_mean_size": 24.0, "mean_absolute_difference_in_changes_between_members_as_percent_of_their_mean_size": 24.0}}}]}